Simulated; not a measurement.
{"material": "P-6m2 TaN(11-20) on C2/m NiPS₃(001)", "family": "metals on semiconductors and insulators", "design": {"substrate": "NiPS3", "film": "TaN P-6m2", "fit": 1}, "method": "One abrupt interface between two stoichiometric slabs in vacuum, at 0 K, with the film strained to the substrate. Indices are on the axes of each space group's standard setting. Each crystal was relaxed beforehand in r²SCAN+rVV10 in VASP. The learned potential PET-MAD ranked its faces and endings, and with D3 chose the arrangement, and but for magnetic metals and some other magnets set the film's thinning and inner displacements and each slab's far face, which DFT holds as they are. r²SCAN+rVV10 in our DFT code (PAW, 480 eV, dipole correction) relaxed up to 6 Å on each side of the interface, and the same atoms of each slab alone, for up to three pairs of endings. The values are those of the pair with the highest work of separation less the cost of its two cuts, which is the potential's less what the bare slabs gain in DFT. Band edges are those of the unstrained bulk crystals in HSE06, plus any spin–orbit shift from r²SCAN in VASP, lined up by the atoms' potentials in each slab's middle, and followed to the interface along any field there.", "check_against_measurements": {"summary": "The barriers were compared with published measurements on 249 pairs, whatever face was measured and with a pair's two barriers related by its measured gap, and were 0.45 eV off for electrons and 0.53 for holes (root mean square), with the largest misses on wide gaps. Their differences between two substrates under one metal beat predicting none, though for electrons only narrowly without the gaps of over 5 eV, but those between two metals on one substrate didn't: they were 0.44 eV off against 0.38, though 70% of those measured at 0.2 eV or more had the right sign. The works were compared with those of 62 pairs, mostly from liquid drops on ceramics or glass and then raised by 28% (the median by which the solid metals' calculated surface energies exceed their liquids' measured surface tensions), and were 0.76 J/m² too high on average, most of all on nitrides, SiC and diamond, and their differences were worse than predicting none (1.04 against 0.54 J/m²). The dipole is unchecked. Where two metals' barriers were calculated to differ by 0.65 eV or more, the measured difference was typically a third of that, so a ranking of metals is the calculation's, and may not hold in real contacts. The 25 electron barriers that were calculated at 0.6 eV or less, with 1.5 eV or more for holes, were 0.5 eV too low on average. About a fifth of the library was added after this comparison: most of its magnets, ordered alloys and semimetals, every crystal of over 24 atoms, and those with Pr, Nd or a noble gas. Eleven electron barriers with those metals, seven of them Cr's, were then 0.77 eV off, or 0.43 without Cr on BN, which was 2.2 eV too low. Three more were stopped unfinished.", "properties": {"electron barrier": {"bar": "missed, with an error in a change of substrate of 0.63 eV, against a bar of 0.40 and 1.31 for predicting no change", "least_change_taken_as_resolved": "0.65 eV"}, "hole barrier": {"bar": "missed, with an error in a change of substrate of 0.80 eV, against a bar of 0.40 and 1.71 for predicting no change", "least_change_taken_as_resolved": "0.8 eV"}}, "failed": {"a barrier's change between two metals on one substrate": "an error of 0.44 eV, against a bar of 0.40 and 0.38 for predicting no change", "work of separation": "an error in a change of 1.04 J/m², against a bar of 0.45 and 0.54 for predicting no change"}}, "known_limit": "Against measurements of liquid metals on crystals with a gap, this method's works of separation did worse than predicting no change. They are those of ideal, clean faces, and can be many times the measured ones, above all on diamond, SiC and nitrides.", "warnings": ["HSE06 can miss a magnet's gap by over 1 eV. It makes those of iron(III)'s and chromium(III)'s oxides too wide, and those of manganese(II)'s compounds too narrow.", "Nothing tests how far the two crystals would react in time, or whether this interface could be grown. Other faces, endings or oxygen contents can give very different values."], "substrate": {"formula": "NiPS3", "space_group": "C2/m", "lattice_lengths_A": [5.801, 10.041, 6.612], "face": "(001)", "cells_in_the_ending": 1, "outer_planes_before_relaxing": "S₆, P₂ at 0.5 Å, Ni₄ at 1.5 Å, P₂ at 2.6 Å", "on_the_relaxed_bare_face": "each element's outermost atom lies at a depth of 0.0 Å for S, 0.5 Å for P and 1.5 Å for Ni", "space_group_note": "The group is that without the spins. The cell was relaxed in a magnetic order of lower symmetry.", "hse06_gap_eV": 2.99, "r2scan_rvv10_gap_without_spin_orbit_coupling_eV": 1.57, "spin_orbit_coupling_included": false, "bare_ionisation_energy_eV": 6.81, "bare_electron_affinity_eV": 3.82}, "film": {"formula": "TaN", "space_group": "P-6m2", "lattice_lengths_A": [2.931, 2.931, 2.881], "face": "(11-20)", "cells_in_the_ending": 1, "outer_planes_before_relaxing": "TaN, TaN at 1.5 Å, TaN at 2.9 Å", "on_the_relaxed_bare_face": "each element's outermost atom lies at a depth of 0.0 Å for Ta and 0.1 Å for N", "note": "The lattice lengths are the unstrained crystal's, and the bare levels the strained film's.", "bare_work_function_eV": 4.6}, "fit": "4 cells of TaN(11-20) on 1 of NiPS₃(001), with [1-101] along [100], in 58.2 Å² and 144 atoms; the film is strained by +0.6% and −1.0% in the plane and +0.4% along its normal", "values": {"electron_barrier_eV": 0.99, "hole_barrier_eV": 2.0, "work_of_separation_J_per_m2": 1.41, "shortest_distance_across_A": 2.49, "interface_dipole_eV": -0.21}, "standard_errors": {}, "definitions": {"electron_barrier_eV": "The substrate's conduction edge less the Fermi level.", "hole_barrier_eV": "The Fermi level less the substrate's valence edge.", "work_of_separation_J_per_m2": "The energy to part the interface into two relaxed slabs, with the film still strained.", "shortest_distance_across_A": "The shortest distance between an atom of the substrate and one of the film.", "interface_dipole_eV": "How far joining raises the film's levels against the substrate's, from where a common vacuum level puts them."}, "search": ["the learned potential PET-MAD, with D3's dispersion, relaxed 32 placings, and has a work of separation of 1.47 J/m² for this one", "NiPS₃ ends, before relaxing and in one cell of its face, in S₆, P₂ at 0.5 Å, Ni₄ at 1.5 Å, P₂ at 2.6 Å", "TaN ends, before relaxing and in one cell of its face, in TaN, TaN at 1.5 Å, TaN at 2.9 Å", "the potential has no spin, and was given Mg in place of Ni", "in the search, magnetic NiPS₃ kept its bulk's structure throughout"], "other_endings": [], "bonding": "shortest distance across 2.49 Å (Ta–S, the film's atom first); contacts within 1.17 times their covalent radii and 0.7 Å of both atoms' shortest: Ta–S 6.9 per nm² at 2.49–2.58 Å", "magnetism": ["bulk NiPS₃ is antiferromagnetic, with 1.4 µB on Ni, which came lowest from 10 collinear starts in VASP's r²SCAN before it was relaxed, though another nearly ties with it; longer and non-collinear orders weren't tried, and the real crystal's may differ", "in our DFT code's spheres, which differ from VASP's, its magnetic atoms nearest the interface have 1.2 µB on Ni, against 1.4 µB on Ni at the bare face; inside the slab they have 1.4 µB on Ni", "NiPS₃'s cells are counted as magnetic ones, and its slab's moments needn't cancel", "with spins started as in the bulk, the joined cell has −0.9 µB, and its parts 0.0"], "moments_of_the_structures_atoms_bohr_magnetons": [0.0, -0.0, 0.07, -0.07, -0.07, 0.07, -0.0, 0.0, 1.39, -1.39, -1.39, 1.39, 0.0, -0.0, -0.07, 0.07, 0.07, -0.07, -0.0, -0.0, 0.0, -0.0, 0.07, -0.07, -0.07, 0.07, -0.0, 0.0, 1.39, -1.39, -1.39, 1.39, -0.0, 0.0, -0.07, 0.07, 0.07, -0.07, -0.0, 0.0, 0.0, -0.0, 0.07, -0.07, -0.07, 0.07, -0.0, 0.0, 1.38, -1.38, -1.38, 1.38, -0.0, 0.0, -0.07, 0.07, 0.07, -0.07, -0.0, 0.0, -0.01, 0.01, 0.06, -0.07, -0.06, 0.07, -0.0, 0.0, 1.21, -1.18, -1.21, 1.18, -0.0, -0.0, -0.05, 0.05, 0.05, -0.05, -0.01, 0.01, 0.04, 0.01, -0.07, -0.0, 0.0, -0.0, 0.01, -0.0, -0.0, 0.0, -0.0, 0.0, 0.02, -0.0, 0.09, -0.0, -0.25, -0.0, 0.06, -0.0, 0.01, 0.01, -0.0, -0.0, 0.0, 0.0, 0.0, 0.0, 0.07, 0.0, -0.0, -0.0, -0.12, 0.02, 0.06, -0.0, 0.0, 0.01, -0.0, -0.0, 0.01, -0.0, 0.0, -0.0, -0.02, 0.0, -0.09, -0.0, 0.05, -0.03, 0.06, -0.01, 0.01, 0.0, 0.0, -0.0, 0.01, -0.0, -0.0, -0.0, -0.07, -0.0, 0.0, -0.0], "structure": {"cell_A": [[5.801, 0.0, 0.0], [0.0, 10.041, 0.0], [0.0, 0.0, 48.0]], "symbols": "S S S S S S P P Ni Ni Ni Ni P P S S S S S S S S S S S S P P Ni Ni Ni Ni P P S S S S S S S S S S S S P P Ni Ni Ni Ni P P S S S S S S S S S S S S P P Ni Ni Ni Ni P P S S S S S S Ta N Ta N Ta N Ta N Ta N Ta N Ta N Ta N Ta N Ta N Ta N Ta N Ta N Ta N Ta N Ta N Ta N Ta N Ta N Ta N Ta N Ta N Ta N Ta N Ta N Ta N Ta N Ta N Ta N Ta N Ta N Ta N", "substrate_atoms": 80, "positions_from_the_learned_potential_A": [[2.44, 7.53, 6.7], [5.34, 2.51, 6.7], [5.41, 9.25, 6.71], [5.41, 5.81, 6.71], [2.51, 4.23, 6.71], [2.51, 0.79, 6.71], [4.42, 7.53, 7.15], [1.52, 2.51, 7.15], [4.41, 0.84, 8.23], [4.41, 4.18, 8.23], [1.51, 5.86, 8.23], [1.51, 9.2, 8.23], [4.41, 7.53, 9.31], [1.5, 2.51, 9.31], [3.42, 5.81, 9.75], [3.42, 9.25, 9.75], [0.52, 0.79, 9.75], [0.52, 4.23, 9.75], [0.59, 7.53, 9.76], [3.49, 2.51, 9.76], [4.35, 7.53, 13.03], [1.45, 2.51, 13.03], [1.52, 9.25, 13.04], [1.52, 5.81, 13.04], [4.42, 4.23, 13.04], [4.42, 0.79, 13.04], [0.53, 7.53, 13.48], [3.43, 2.51, 13.48], [0.52, 0.84, 14.56], [0.52, 4.18, 14.56], [3.43, 5.86, 14.56], [3.43, 9.2, 14.56], [0.52, 7.53, 15.64], [3.42, 2.51, 15.64], [5.33, 5.81, 16.08], [5.33, 9.25, 16.08], [2.43, 0.79, 16.08], [2.43, 4.23, 16.08], [2.5, 7.53, 16.09], [5.4, 2.51, 16.09], [0.46, 7.53, 19.36], [3.36, 2.51, 19.36], [3.43, 9.25, 19.37], [3.43, 5.81, 19.37], [0.53, 4.23, 19.37], [0.53, 0.79, 19.37], [2.44, 7.53, 19.81], [5.35, 2.51, 19.81], [2.44, 0.84, 20.89], [2.44, 4.18, 20.89], [5.34, 5.86, 20.89], [5.34, 9.2, 20.89], [2.43, 7.53, 21.97], [5.33, 2.51, 21.97], [1.44, 5.81, 22.41], [1.44, 9.25, 22.41], [4.34, 0.79, 22.41], [4.34, 4.23, 22.41], [4.41, 7.53, 22.42], [1.51, 2.51, 22.42], [2.38, 7.53, 25.69], [5.28, 2.51, 25.69], [5.35, 9.25, 25.7], [5.35, 5.81, 25.7], [2.45, 4.23, 25.7], [2.45, 0.79, 25.7], [4.36, 7.53, 26.14], [1.46, 2.51, 26.14], [4.35, 0.84, 27.22], [4.35, 4.18, 27.22], [1.45, 5.86, 27.22], [1.45, 9.2, 27.22], [4.34, 7.53, 28.3], [1.44, 2.51, 28.3], [3.35, 5.81, 28.74], [3.35, 9.25, 28.74], [0.45, 0.79, 28.74], [0.45, 4.23, 28.74], [0.53, 7.53, 28.75], [3.43, 2.51, 28.75], [1.67, 3.52, 41.3], [1.12, 5.5, 41.25], [5.41, 4.7, 39.97], [3.22, 4.29, 39.95], [1.77, 3.45, 38.45], [1.04, 5.54, 38.43], [5.4, 4.71, 37.0], [3.23, 4.28, 36.99], [1.77, 3.45, 35.52], [1.05, 5.54, 35.52], [5.4, 4.71, 34.05], [3.22, 4.29, 34.09], [1.78, 3.45, 32.56], [1.03, 5.56, 32.55], [5.27, 4.78, 31.16], [3.28, 4.27, 31.3], [3.12, 6.03, 41.3], [2.57, 8.01, 41.25], [1.05, 7.21, 39.97], [4.67, 6.8, 39.95], [3.22, 5.96, 38.45], [2.49, 8.05, 38.43], [1.05, 7.22, 37.0], [4.68, 6.79, 36.99], [3.22, 5.96, 35.52], [2.5, 8.05, 35.52], [1.04, 7.22, 34.07], [4.67, 6.8, 34.09], [3.23, 5.96, 32.57], [2.47, 8.06, 32.55], [0.94, 7.29, 31.2], [4.71, 6.77, 31.29], [4.57, 8.54, 41.3], [4.02, 0.48, 41.25], [2.5, 9.72, 39.97], [0.32, 9.31, 39.95], [4.67, 8.47, 38.45], [3.94, 0.52, 38.43], [2.5, 9.73, 37.0], [0.33, 9.3, 36.99], [4.67, 8.47, 35.52], [3.95, 0.52, 35.52], [2.5, 9.73, 34.05], [0.32, 9.31, 34.09], [4.68, 8.47, 32.56], [3.92, 0.54, 32.55], [2.37, 9.8, 31.16], [0.38, 9.29, 31.3], [0.22, 1.01, 41.3], [5.47, 2.99, 41.25], [3.96, 2.19, 39.97], [1.77, 1.78, 39.95], [0.32, 0.94, 38.45], [5.39, 3.03, 38.43], [3.95, 2.2, 37.0], [1.78, 1.77, 36.99], [0.32, 0.94, 35.52], [5.4, 3.03, 35.52], [3.94, 2.2, 34.07], [1.77, 1.78, 34.09], [0.33, 0.94, 32.57], [5.37, 3.04, 32.55], [3.84, 2.27, 31.2], [1.81, 1.75, 31.29]], "relaxed_positions_A": [[2.44, 7.53, 6.7], [5.34, 2.51, 6.7], [5.41, 9.25, 6.71], [5.41, 5.81, 6.71], [2.51, 4.23, 6.71], [2.51, 0.79, 6.71], [4.42, 7.53, 7.15], [1.52, 2.51, 7.15], [4.41, 0.84, 8.23], [4.41, 4.18, 8.23], [1.51, 5.86, 8.23], [1.51, 9.2, 8.23], [4.41, 7.53, 9.31], [1.5, 2.51, 9.31], [3.42, 5.81, 9.75], [3.42, 9.25, 9.75], [0.52, 0.79, 9.75], [0.52, 4.23, 9.75], [0.59, 7.53, 9.76], [3.49, 2.51, 9.76], [4.35, 7.53, 13.03], [1.45, 2.51, 13.03], [1.52, 9.25, 13.04], [1.52, 5.81, 13.04], [4.42, 4.23, 13.04], [4.42, 0.79, 13.04], [0.53, 7.53, 13.48], [3.43, 2.51, 13.48], [0.52, 0.84, 14.56], [0.52, 4.18, 14.56], [3.43, 5.86, 14.56], [3.43, 9.2, 14.56], [0.52, 7.53, 15.64], [3.42, 2.51, 15.64], [5.33, 5.81, 16.08], [5.33, 9.25, 16.08], [2.43, 0.79, 16.08], [2.43, 4.23, 16.08], [2.5, 7.53, 16.09], [5.4, 2.51, 16.09], [0.46, 7.53, 19.36], [3.36, 2.51, 19.36], [3.43, 9.25, 19.37], [3.43, 5.81, 19.37], [0.53, 4.23, 19.37], [0.53, 0.79, 19.37], [2.44, 7.53, 19.81], [5.35, 2.51, 19.81], [2.44, 0.84, 20.89], [2.44, 4.18, 20.89], [5.34, 5.86, 20.89], [5.34, 9.2, 20.89], [2.43, 7.53, 21.97], [5.33, 2.51, 21.97], [1.44, 5.81, 22.41], [1.44, 9.25, 22.41], [4.34, 0.79, 22.41], [4.34, 4.23, 22.41], [4.41, 7.53, 22.42], [1.51, 2.51, 22.42], [2.37, 7.59, 25.69], [5.27, 2.57, 25.69], [5.32, 9.28, 25.69], [5.34, 5.85, 25.71], [2.42, 4.26, 25.69], [2.44, 0.83, 25.71], [4.34, 7.58, 26.17], [1.44, 2.56, 26.17], [4.37, 0.86, 27.13], [4.33, 4.24, 27.13], [1.47, 5.88, 27.13], [1.43, 9.26, 27.13], [4.34, 7.5, 28.35], [1.44, 2.48, 28.35], [3.33, 5.78, 28.7], [3.43, 9.31, 28.94], [0.43, 0.76, 28.7], [0.53, 4.29, 28.94], [0.61, 7.51, 28.62], [3.51, 2.49, 28.62], [1.65, 3.51, 41.31], [1.1, 5.5, 41.26], [5.39, 4.69, 39.98], [3.2, 4.28, 39.96], [1.75, 3.44, 38.46], [1.03, 5.54, 38.44], [5.38, 4.7, 37.0], [3.21, 4.27, 37.0], [1.76, 3.44, 35.53], [1.03, 5.53, 35.53], [5.39, 4.69, 34.06], [3.2, 4.28, 34.08], [1.78, 3.43, 32.57], [1.03, 5.52, 32.56], [5.28, 4.74, 31.15], [3.3, 4.23, 31.32], [3.1, 6.02, 41.31], [2.55, 8.01, 41.26], [1.04, 7.2, 39.98], [4.65, 6.79, 39.96], [3.2, 5.95, 38.46], [2.48, 8.05, 38.44], [1.03, 7.21, 37.0], [4.66, 6.78, 37.0], [3.21, 5.95, 35.52], [2.48, 8.05, 35.53], [1.03, 7.21, 34.07], [4.65, 6.79, 34.07], [3.21, 5.96, 32.57], [2.49, 8.05, 32.57], [0.96, 7.26, 31.16], [4.74, 6.74, 31.3], [4.55, 8.53, 41.31], [4.0, 0.48, 41.26], [2.49, 9.71, 39.98], [0.3, 9.3, 39.96], [4.65, 8.46, 38.46], [3.93, 0.52, 38.44], [2.48, 9.72, 37.0], [0.31, 9.3, 37.0], [4.66, 8.46, 35.53], [3.93, 0.51, 35.53], [2.49, 9.71, 34.06], [0.3, 9.3, 34.08], [4.68, 8.45, 32.57], [3.93, 0.5, 32.56], [2.38, 9.76, 31.15], [0.4, 9.25, 31.32], [0.2, 1.0, 41.31], [5.45, 2.99, 41.26], [3.94, 2.18, 39.98], [1.75, 1.77, 39.96], [0.3, 0.93, 38.46], [5.38, 3.03, 38.44], [3.93, 2.19, 37.0], [1.76, 1.76, 37.0], [0.31, 0.93, 35.52], [5.38, 3.02, 35.53], [3.93, 2.19, 34.07], [1.75, 1.77, 34.07], [0.31, 0.93, 32.57], [5.39, 3.03, 32.57], [3.86, 2.23, 31.16], [1.84, 1.72, 31.3]], "largest_force_eV_per_A": 0.068}, "run_times": ["structure search with the learned potential PET-MAD and D3 (144 atoms): 190 s on 16 vCPUs (AMD EPYC).", "r²SCAN+rVV10 potentials and edges of a bulk crystal in our DFT code (20 atoms): 22 s on 16 vCPUs (AMD EPYC).", "HSE06 band edges of a bulk crystal in our DFT code (20 atoms): 23 s on 16 vCPUs (AMD EPYC).", "r²SCAN+rVV10 relaxation of a slab in our DFT code, 4 runs (64 to 144 atoms): 70 to 3,815 s each on 16 vCPUs (AMD EPYC, Intel Xeon).", "r²SCAN+rVV10 single point of a slab in our DFT code (144 atoms): 833 s on 60 vCPUs (Intel Xeon).", "r²SCAN+rVV10 single point of a slab in our DFT code, 2 runs (64 to 80 atoms): 109 to 156 s each on 16 vCPUs (AMD EPYC, Intel Xeon)."]}